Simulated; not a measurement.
{"material": "P6/mmm LaZn₅(10-10) on I-42d MgGeP₂(110)", "family": "metals on semiconductors and insulators", "design": {"substrate": "MgGeP2", "film": "LaZn5", "fit": 1}, "method": "One abrupt interface between two stoichiometric slabs in vacuum, at 0 K, with the film strained to the substrate. Indices are on the axes of each space group's standard setting. Each crystal was relaxed beforehand in r²SCAN+rVV10 in VASP. The learned potential PET-MAD ranked its faces and endings, and with D3 chose the arrangement, and but for magnetic metals and some other magnets set the film's thinning and inner displacements and each slab's far face, which DFT holds as they are. r²SCAN+rVV10 in our DFT code (PAW, 480 eV, dipole correction) relaxed up to 6 Å on each side of the interface, and the same atoms of each slab alone, for up to three pairs of endings. The values are those of the pair with the highest work of separation less the cost of its two cuts, which is the potential's less what the bare slabs gain in DFT. Band edges are those of the unstrained bulk crystals in HSE06, plus any spin–orbit shift from r²SCAN in VASP, lined up by the atoms' potentials in each slab's middle, and followed to the interface along any field there.", "check_against_measurements": {"summary": "The barriers were compared with published measurements on 249 pairs, whatever face was measured and with a pair's two barriers related by its measured gap, and were 0.45 eV off for electrons and 0.53 for holes (root mean square), with the largest misses on wide gaps. Their differences between two substrates under one metal beat predicting none, though for electrons only narrowly without the gaps of over 5 eV, but those between two metals on one substrate didn't: they were 0.44 eV off against 0.38, though 70% of those measured at 0.2 eV or more had the right sign. The works were compared with those of 62 pairs, mostly from liquid drops on ceramics or glass and then raised by 28% (the median by which the solid metals' calculated surface energies exceed their liquids' measured surface tensions), and were 0.76 J/m² too high on average, most of all on nitrides, SiC and diamond, and their differences were worse than predicting none (1.04 against 0.54 J/m²). The dipole is unchecked. Where two metals' barriers were calculated to differ by 0.65 eV or more, the measured difference was typically a third of that, so a ranking of metals is the calculation's, and may not hold in real contacts. The 25 electron barriers that were calculated at 0.6 eV or less, with 1.5 eV or more for holes, were 0.5 eV too low on average. About a fifth of the library was added after this comparison: most of its magnets, ordered alloys and semimetals, every crystal of over 24 atoms, and those with Pr, Nd or a noble gas. Eleven electron barriers with those metals, seven of them Cr's, were then 0.77 eV off, or 0.43 without Cr on BN, which was 2.2 eV too low. Three more were stopped unfinished.", "properties": {"electron barrier": {"bar": "missed, with an error in a change of substrate of 0.63 eV, against a bar of 0.40 and 1.31 for predicting no change", "least_change_taken_as_resolved": "0.65 eV"}, "hole barrier": {"bar": "missed, with an error in a change of substrate of 0.80 eV, against a bar of 0.40 and 1.71 for predicting no change", "least_change_taken_as_resolved": "0.8 eV"}}, "failed": {"a barrier's change between two metals on one substrate": "an error of 0.44 eV, against a bar of 0.40 and 0.38 for predicting no change", "work of separation": "an error in a change of 1.04 J/m², against a bar of 0.45 and 0.54 for predicting no change"}}, "known_limit": "Against measurements of liquid metals on crystals with a gap, this method's works of separation did worse than predicting no change. They are those of ideal, clean faces, and can be many times the measured ones, above all on diamond, SiC and nitrides. Our DFT code often warns that a k-mesh, which is shifted off Γ, lacks the crystal's symmetry. For 107 bulk crystals with that warning, the HSE06 gaps were within 0.1 eV of VASP's. Its effect on the slabs is untested.", "warnings": ["Nothing tests how far the two crystals would react in time, or whether this interface could be grown. Other faces, endings or oxygen contents can give very different values."], "substrate": {"formula": "MgGeP2", "space_group": "I-42d", "lattice_lengths_A": [5.746, 5.746, 10.588], "face": "(110)", "cells_in_the_ending": 1, "outer_planes_before_relaxing": "MgGeP₂, MgGeP₂ at 2.2 Å", "on_the_relaxed_bare_face": "each element's outermost atom lies at a depth of 0.0 Å for P, 0.7 Å for Mg and 0.8 Å for Ge", "hse06_gap_eV": 2.09, "r2scan_rvv10_gap_without_spin_orbit_coupling_eV": 1.67, "spin_orbit_coupling_included": true, "bare_ionisation_energy_eV": 5.79, "bare_electron_affinity_eV": 3.71}, "film": {"formula": "LaZn5", "space_group": "P6/mmm", "lattice_lengths_A": [5.41, 5.41, 4.183], "face": "(10-10)", "cells_in_the_ending": 1, "outer_planes_before_relaxing": "LaZn, Zn at 1.6 Å, Zn₂ at 2.3 Å", "on_the_relaxed_bare_face": "each element's outermost atom lies at a depth of 0.0 Å for La and 0.0 Å for Zn", "note": "The lattice lengths are the unstrained crystal's, and the bare levels the strained film's.", "bare_work_function_eV": 3.2}, "fit": "2 cells of LaZn₅(10-10) on 1 of MgGeP₂(110), with [1-21-3] along [1-11], in 43.0 Å² and 72 atoms; the film is strained by −2.1% and −2.9% in the plane and +2.6% along its normal", "values": {"electron_barrier_eV": 0.7, "hole_barrier_eV": 1.38, "work_of_separation_J_per_m2": 2.01, "shortest_distance_across_A": 2.47, "interface_dipole_eV": -1.21}, "standard_errors": {}, "definitions": {"electron_barrier_eV": "The substrate's conduction edge less the Fermi level.", "hole_barrier_eV": "The Fermi level less the substrate's valence edge.", "work_of_separation_J_per_m2": "The energy to part the interface into two relaxed slabs, with the film still strained.", "shortest_distance_across_A": "The shortest distance between an atom of the substrate and one of the film.", "interface_dipole_eV": "How far joining raises the film's levels against the substrate's, from where a common vacuum level puts them."}, "search": ["the learned potential PET-MAD, with D3's dispersion, relaxed 30 placings of 3 pairs of endings, and has a work of separation of 2.25 J/m² for this one", "MgGeP₂ ends, before relaxing and in one cell of its face, in MgGeP₂, MgGeP₂ at 2.2 Å", "LaZn₅ ends, before relaxing and in one cell of its face, in LaZn, Zn at 1.6 Å, Zn₂ at 2.3 Å"], "other_endings": ["in the same DFT with LaZn₅ ending in Zn, LaZn at 1.6 Å, which ranks 0.11 J/m² behind: electron barrier 0.87 eV, hole barrier 1.21 eV, dipole −0.57 eV and work of separation 2.06 J/m², with a bare work function of 4.01 eV for LaZn₅ and Zn–P nearest across (its joined cell's furthest atom, of Ge, moved 0.28 Å)", "in the same DFT with LaZn₅ ending in Zn, Zn₂ at 0.8 Å, Zn at 1.6 Å, which ranks 0.38 J/m² behind: electron barrier 1.19 eV, hole barrier 0.90 eV, dipole −0.80 eV and work of separation 1.56 J/m², with a bare work function of 4.09 eV for LaZn₅ and Zn–P nearest across (its joined cell's furthest atom, of Zn, moved 0.38 Å)"], "bonding": "shortest distance across 2.47 Å (Zn–P, the film's atom first); contacts within 1.17 times their covalent radii and 0.7 Å of both atoms' shortest: Zn–P 2.3 per nm² at 2.47 Å, La–P 9.3 per nm² at 2.93–3.16 Å, Zn–Mg 2.3 per nm² at 3.04 Å, La–Ge 4.6 per nm² at 3.14–3.39 Å, La–Mg 4.6 per nm² at 3.37–3.58 Å", "structure": {"cell_A": [[6.673, 0.0, 0.0], [-1.726, 6.446, 0.0], [0.0, 0.0, 44.8]], "symbols": "P Mg Ge P P Mg Ge P P Mg Ge P P Mg Ge P P Mg Ge P P Mg Ge P P Mg Ge P P Mg Ge P P Mg Ge P Zn Zn Zn Zn La Zn Zn Zn Zn Zn La Zn Zn Zn Zn Zn La Zn Zn Zn Zn Zn La Zn Zn Zn Zn Zn La Zn Zn Zn Zn Zn La Zn", "substrate_atoms": 36, "positions_from_the_learned_potential_A": [[4.84, 3.84, 6.8], [-1.49, 6.23, 7.47], [2.94, 3.09, 7.6], [2.57, 0.84, 7.17], [1.49, 4.1, 9.05], [5.8, 3.23, 9.11], [1.64, 6.43, 9.18], [5.57, 0.72, 9.37], [2.24, 0.7, 11.11], [2.47, 3.22, 11.25], [-1.7, 6.44, 11.27], [4.86, 4.12, 11.34], [5.7, 0.9, 13.16], [1.61, 6.45, 13.28], [-0.86, 3.22, 13.28], [1.35, 3.93, 13.4], [4.69, 3.93, 15.19], [-1.73, 6.45, 15.31], [2.47, 3.22, 15.31], [2.36, 0.9, 15.43], [1.5, 4.13, 17.22], [-0.86, 3.22, 17.34], [1.61, 6.45, 17.34], [5.55, 0.71, 17.47], [2.2, 0.71, 19.25], [2.5, 3.22, 19.35], [4.94, 6.44, 19.36], [4.86, 4.12, 19.53], [5.67, 0.92, 21.28], [3.3, 0.02, 21.4], [-0.78, 3.24, 21.41], [1.43, 3.94, 21.54], [4.85, 3.83, 23.45], [-1.68, 6.41, 23.32], [2.43, 3.27, 23.58], [2.44, 0.81, 23.66], [0.35, 4.83, 38.0], [0.12, 2.44, 37.24], [2.31, 0.76, 37.24], [2.45, 3.21, 36.88], [4.56, 1.61, 34.95], [1.22, 1.61, 35.0], [2.46, 3.22, 33.36], [2.27, 0.8, 32.63], [0.17, 2.41, 32.63], [4.56, 1.61, 31.86], [2.46, 3.22, 30.26], [1.58, 6.44, 30.25], [0.36, 4.82, 28.61], [0.17, 2.4, 27.86], [2.29, 0.78, 27.87], [2.47, 3.2, 27.16], [0.39, 4.82, 25.38], [1.11, 1.63, 25.56], [4.55, 1.6, 38.0], [2.6, 5.66, 37.24], [4.78, 3.99, 37.24], [4.93, 6.44, 36.88], [0.36, 4.83, 34.95], [3.69, 4.83, 35.0], [4.93, 6.44, 33.36], [4.75, 4.02, 32.63], [2.65, 5.64, 32.63], [0.36, 4.83, 31.86], [4.94, 6.44, 30.23], [5.78, 3.24, 30.25], [4.56, 1.61, 28.65], [2.63, 5.64, 27.89], [4.76, 4.01, 27.85], [-1.71, 6.41, 27.1], [4.52, 1.66, 25.49], [3.6, 4.94, 25.57]], "relaxed_positions_A": [[4.84, 3.84, 6.8], [-1.49, 6.23, 7.47], [2.94, 3.09, 7.6], [2.57, 0.84, 7.17], [1.49, 4.1, 9.05], [5.8, 3.23, 9.11], [1.64, 6.43, 9.18], [5.57, 0.72, 9.37], [2.24, 0.7, 11.11], [2.47, 3.22, 11.25], [-1.7, 6.44, 11.27], [4.86, 4.12, 11.34], [5.7, 0.9, 13.16], [1.61, 6.45, 13.28], [-0.86, 3.22, 13.28], [1.35, 3.93, 13.4], [4.69, 3.93, 15.19], [-1.73, 6.45, 15.31], [2.47, 3.22, 15.31], [2.36, 0.9, 15.43], [1.5, 4.13, 17.22], [-0.86, 3.22, 17.34], [1.61, 6.45, 17.34], [5.55, 0.71, 17.47], [2.21, 0.71, 19.25], [2.52, 3.21, 19.33], [4.95, 6.43, 19.36], [4.87, 4.12, 19.51], [5.67, 0.91, 21.26], [3.29, 0.01, 21.42], [-0.77, 3.23, 21.41], [1.44, 3.93, 21.47], [4.83, 3.83, 23.44], [-1.66, 6.42, 23.3], [2.39, 3.34, 23.56], [2.47, 0.84, 23.68], [0.32, 4.84, 38.12], [0.1, 2.46, 37.35], [2.28, 0.78, 37.35], [2.43, 3.23, 36.99], [4.54, 1.62, 35.06], [1.19, 1.62, 35.11], [2.43, 3.23, 33.47], [2.25, 0.81, 32.74], [0.15, 2.43, 32.74], [4.53, 1.62, 31.97], [2.43, 3.23, 30.36], [1.57, 6.44, 30.33], [0.34, 4.84, 28.68], [0.16, 2.42, 27.94], [2.29, 0.8, 27.94], [2.45, 3.22, 27.22], [0.38, 4.83, 25.46], [1.14, 1.63, 25.6], [4.52, 1.62, 38.12], [2.57, 5.68, 37.35], [4.76, 4.0, 37.35], [4.9, 6.45, 36.99], [0.34, 4.85, 35.06], [3.67, 4.84, 35.11], [4.91, 6.46, 33.47], [4.72, 4.04, 32.74], [2.62, 5.65, 32.74], [0.33, 4.85, 31.97], [4.91, 6.45, 30.32], [5.77, 3.25, 30.34], [4.53, 1.64, 28.72], [2.62, 5.66, 27.97], [4.75, 4.01, 27.92], [-1.72, 6.42, 27.2], [4.54, 1.66, 25.57], [3.62, 4.92, 25.66]], "largest_force_eV_per_A": 0.016}, "run_times": ["structure search with the learned potential PET-MAD and D3 (72 atoms): 155 s on 16 vCPUs (Intel Xeon).", "r²SCAN+rVV10 potentials and edges of a bulk crystal in our DFT code (8 atoms): 5 s on 16 vCPUs (AMD EPYC).", "HSE06 band edges of a bulk crystal in our DFT code (8 atoms): 10 s on 16 vCPUs (AMD EPYC).", "r²SCAN+rVV10 relaxation of a slab in our DFT code, 7 runs (36 to 72 atoms): 61 to 313 s each on 16 vCPUs (AMD EPYC, Intel Xeon).", "r²SCAN+rVV10 single point of a slab in our DFT code, 7 runs (36 to 72 atoms): 27 to 187 s each on 16 vCPUs (AMD EPYC, Intel Xeon)."]}